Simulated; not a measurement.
{"formula": "Fr4TeSe", "space_group": "P4/mmm", "property": "electric field gradients and quadrupole couplings", "method": {"name": "r²SCAN+rVV10", "program": "dft", "known_error": "In our tests on 74 crystals, 83 quadrupole couplings of various elements lay typically 10% from the measured ones, and within 25% four times in five, though small ones can be far off."}, "notes": ["The gradients are for atoms at rest. Vzz is the tensor's principal value of largest size.", "Spin–orbit coupling is left out, which can move the gradients at and beside Te. In our tests it moved some heavy elements' by next to nothing, and Bi's in Bi₂Se₃ by over half.", "We haven't compared a gradient at Fr with measurement, so the known error doesn't cover it.", "The remaining notes are on the crystal's structure and ground state.", "Nearly all the compounds of Fr from which the hull is built are copies of like elements' compounds, so a missing competing phase is likelier than usual.", "The gap in r²SCAN+rVV10 is typically 20 to 30% too narrow, by our tests."], "structure": {"cell": {"a": 6.161, "c": 8.822}, "sites": [["Fr", "4i", 0, 0.5, 0.2629], ["Te", "1a", 0, 0, 0], ["Se", "1d", 0.5, 0.5, 0.5]], "relaxed_in": "r²SCAN+rVV10", "starting_structure": "a guess, made by putting other elements into another crystal's structure, with its cell estimated from like compounds, by learned potentials and a fit to DFT's volumes"}, "values": {"sites": {"Fr": {"Vzz_1e21_V_per_m2": 4.76, "asymmetry": 0.48, "Vzz_axis": "at right angles to c"}, "Te": {"Vzz_1e21_V_per_m2": 1.19, "asymmetry": 0.0}, "Se": {"Vzz_1e21_V_per_m2": -0.6, "asymmetry": 0.0}}}, "ground_state": {"method": "r²SCAN+rVV10", "program": "dft", "energy_above_hull_meV_per_atom": 28, "magnetic_order": "none"}, "run_times": {"this_property": ["r²SCAN+rVV10 single point with electric field gradients (6 atoms, 108 k-points): 23 s on 4 vCPUs (Intel Xeon)."]}}